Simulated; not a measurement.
{"property": "segregation of a dopant, solute or vacancy to a planar fault", "host": "Si", "host_structure": "diamond-cubic", "fault": "intrinsic stacking fault on (1 1 1)", "guest": "N on a site of Si, at a charge of +1", "series": ["Guests on sites of Si at the intrinsic stacking fault on (1 1 1) in diamond-cubic Si"], "definition": "A segregation energy is that of the cell with the guest at a site, less that with it at the reference, 12.2 Å from the fault's middle. A negative one means that the fault binds the guest. The cell has a uniform background of opposite charge, and no free carriers. The record is for this charge alone, which needn't be the stable one.", "method": "r²SCAN in VASP 6.6.1, with plane waves and PAW, in a fixed periodic cell of 192 sites, in which the faults lie 25 Å apart and the guest 13.3 Å from its images. The learned potential PET-MAD, which knows no charge, relaxed 24 starts, with the guest or its neighbours pushed off each site. r²SCAN relaxed every atom, from each ideal site and from a form off it, shaken and without symmetry. It took the PAW files Si and N, and our own optimiser moved the atoms. Any Bader charges are critic2's, on VASP's grid, and any moments are within the PAW spheres. The plane waves had a cutoff of 500 eV, with Gaussian smearing of 0.01 eV, and energies are taken to zero width. The k-mesh was 2×2×1, shifted off Γ. Each final structure was run with and without spin, unless it had closed shells and a gap of over 0.4 eV, and the lower state kept. HSE06 and PBEsol repeated the main sites as single points on r²SCAN's structures, at 500 and 500 eV. The structures were scaled by 0.999 for PBEsol, which brings the pure host to that functional's own volume. HSE06 began from r²SCAN's spin, at the one k-point (¼, ¼, ¼) and with a coarser grid for the orbitals, and its energies add r²SCAN's change from those to its own mesh and grid. There is no spin–orbit coupling, and no vibration or temperature. Neighbours are listed out to 2.87 Å, or to 1.22 times the nearest one's distance if that is more. The clean fault's and the perfect crystal's values are from smaller cells, with their own meshes and cutoffs. VASP's warning BRMIX is harmless where it comes from starting a charged cell with neutral atoms' densities.", "known_errors": "No segregation energy has been checked against a measurement. Wider or longer cells moved ten guests' energies by 0.003 eV (3%) on average, and at most by 0.019. A search with about three times the starts, and harder shakes, changed one of 32 cases drawn at random by over 0.01 eV: an interstitial H, by 0.08. None of those guests had a lone pair. Any checks and tests that are quoted were made in another program, our DFT code, on like cells. On 33 cases in semiconductors, the two programs' segregation energies differed on average by 0.005 eV (2%) in r²SCAN and 0.004 (2%) in HSE06, and at most by 0.04 of 1.5 eV.", "segregation_energy_on_the_site_nearest_the_fault's_middle_eV": {"r2SCAN": 0.036, "HSE06": 0.018, "PBEsol": 0.016}, "agreement": "The methods agree on the sign. They span 0.02, or 86% of their mean size.", "lowest_site_near_the_fault": {"height_ang": -3.56, "segregation_energy_eV": {"r2SCAN": 0.002, "HSE06": 0.001, "PBEsol": 0.0}}, "sites": [{"height_ang": -0.4, "segregation_energy_eV": {"r2SCAN": 0.036, "HSE06": 0.018, "PBEsol": 0.016}, "r2SCAN": {"without_the_guest": {"stacking": "hexagonal", "neighbours_ang": "3 Si at 2.358, 1 Si at 2.372"}, "neighbours_ang": "3 Si at 2.018, 1 Si at 2.057", "move_off_the_site_ang": 0.02, "bader_charge_e": -2.1, "gap_on_a_mesh_that_misses_the_band_edges_eV": 0.5}}, {"height_ang": -2.77, "segregation_energy_eV": {"r2SCAN": 0.062, "HSE06": 0.051, "PBEsol": 0.044}, "r2SCAN": {"without_the_guest": {"stacking": "hexagonal", "neighbours_ang": "3 Si at 2.357, 1 Si at 2.372"}, "neighbours_ang": "3 Si at 2.025, 1 Si at 2.052", "move_off_the_site_ang": 0.01, "bader_charge_e": -2.1, "gap_on_a_mesh_that_misses_the_band_edges_eV": 0.56}}, {"height_ang": -3.56, "segregation_energy_eV": {"r2SCAN": 0.002, "HSE06": 0.001, "PBEsol": 0.0}, "r2SCAN": {"without_the_guest": {"stacking": "cubic", "neighbours_ang": "4 Si at 2.356"}, "neighbours_ang": "4 Si at 2.027", "move_off_the_site_ang": 0.01, "bader_charge_e": -2.1, "gap_on_a_mesh_that_misses_the_band_edges_eV": 0.52}}, {"height_ang": -5.91, "segregation_energy_eV": {"r2SCAN": 0.034}, "r2SCAN": {"without_the_guest": {"stacking": "cubic", "neighbours_ang": "4 Si at 2.355"}, "neighbours_ang": "1 Si at 2.026, 3 Si at 2.033", "move_off_the_site_ang": 0.01, "bader_charge_e": -2.1, "gap_on_a_mesh_that_misses_the_band_edges_eV": 0.51}}, {"height_ang": -9.84, "segregation_energy_eV": {"r2SCAN": 0.003}, "r2SCAN": {"without_the_guest": {"stacking": "cubic", "neighbours_ang": "4 Si at 2.355"}, "neighbours_ang": "1 Si at 2.024, 3 Si at 2.032", "move_off_the_site_ang": 0.0, "bader_charge_e": -2.1, "gap_on_a_mesh_that_misses_the_band_edges_eV": 0.48}}, {"height_ang": -12.19, "role": "the reference", "stands_at_eV": 0.0, "r2SCAN": {"without_the_guest": {"stacking": "cubic", "neighbours_ang": "4 Si at 2.355"}, "neighbours_ang": "1 Si at 2.024, 3 Si at 2.032", "move_off_the_site_ang": 0.0, "bader_charge_e": -2.1, "gap_on_a_mesh_that_misses_the_band_edges_eV": 0.47}}], "clean_fault_r2SCAN": {"energy_mJ_per_m2": 55.2, "expansion_along_the_normal_ang": 0.042, "volume_for_each_site_ang3": 20.16}, "perfect_crystal_r2SCAN": {"space_group": "Fd-3m (227)", "unstrained_cell_to_which_the_indices_refer": {"a_ang": 5.44, "b_ang": 5.44, "c_ang": 5.44, "alpha": 90.0, "beta": 90.0, "gamma": 90.0}, "bulk_modulus_at_fixed_shape_and_sites_GPa": 98, "unstrained_gap_on_its_own_denser_mesh_eV": 0.78}, "structures_r2SCAN": {"about": "The atoms are those nearest the guest, in Å from it, with z along the fault's normal.", "cell_ang": [[11.54, -6.663, 0.0], [0.0, 13.325, 0.0], [0.0, 0.0, 25.168]], "at_a_height_of_-0.4_ang": ["N 0.000 0.000 0.000", "Si 1.648 0.953 0.666", "Si -0.001 -1.905 0.666", "Si -1.652 0.953 0.667", "Si 0.000 0.001 -2.057", "Si 3.742 -0.033 -0.037", "Si 1.900 -3.224 -0.037", "Si 1.841 3.259 -0.037", "Si -1.901 -3.224 -0.037", "Si -3.744 -0.033 -0.037", "Si -1.843 3.259 -0.037", "Si 1.860 1.076 3.073", "Si -0.001 -2.148 3.073", "Si -1.863 1.076 3.073", "Si 1.893 1.095 -3.074", "Si -0.001 -2.185 -3.074", "Si -1.894 1.094 -3.074", "Si -0.001 0.001 3.994"], "at_the_reference": ["N 0.000 0.000 0.000", "Si -0.001 0.000 2.024", "Si 1.657 0.957 -0.677", "Si 0.000 -1.915 -0.678", "Si -1.659 0.958 -0.678", "Si 1.852 1.069 -3.069", "Si -1.889 -1.091 3.038", "Si 1.888 -1.090 3.039", "Si 0.000 2.181 3.039", "Si 0.000 -2.139 -3.069", "Si -1.852 1.069 -3.069", "Si 1.854 3.260 0.015", "Si 3.750 -0.025 0.015", "Si -1.897 -3.235 0.015", "Si 1.897 -3.236 0.015", "Si -3.751 -0.025 0.015", "Si -1.854 3.261 0.015"]}, "run_times": ["r²SCAN relaxation of the perfect crystal, in VASP (2 atoms): 40 s on 16 vCPUs (AMD EPYC).", "r²SCAN relaxation of a fault, with single points of it and of the perfect crystal, in VASP (16 atoms): 158 s on 32 vCPUs (AMD EPYC).", "a search of a guest's sites and forms on the learned potential PET-MAD (192 atoms): 50 s on 16 vCPUs (Intel Xeon).", "r²SCAN runs of the wide cell without a guest, in VASP, 2 runs (192 atoms): 729 to 1,831 s each on 32 vCPUs (AMD EPYC).", "r²SCAN relaxation and single point of a guest at one site, in VASP, 12 runs (192 atoms): 4,606 to 9,159 s each on 32 vCPUs (AMD EPYC, Intel Xeon).", "HSE06 single points on r²SCAN's structures, in VASP, 4 runs (192 atoms): 1,733 to 2,403 s each on 32 vCPUs (AMD EPYC).", "PBEsol search for the perfect crystal's volume, in VASP (2 atoms): 10 s on 16 vCPUs (Intel Xeon).", "PBEsol single points on r²SCAN's structures, in VASP, 4 runs (192 atoms): 1,588 to 2,641 s each on 32 vCPUs (AMD EPYC)."]}